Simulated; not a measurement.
{"material": "R-3m RbYS₂(10-14) on Pn-3m Cu₂O(110)", "family": "junctions of semiconductors and insulators", "design": {"substrate": "Cu2O", "film": "RbYS2", "fit": 1}, "method": "One abrupt interface between two stoichiometric slabs in vacuum, at 0 K, with the film strained to the substrate. Indices are on the axes of each space group's standard setting. Each crystal was relaxed beforehand in r²SCAN+rVV10 in VASP. The learned potential PET-MAD ranked its faces and endings, and with D3 chose the arrangement, and but for magnetic metals and some other magnets set the film's thinning and inner displacements and each slab's far face, which DFT holds as they are. r²SCAN+rVV10 in our DFT code (PAW, 480 eV, dipole correction) relaxed up to 6 Å on each side of the interface, and the same atoms of each slab alone, for up to three pairs of endings. The values are those of the pair with the highest work of separation less the cost of its two cuts, which is the potential's less what the bare slabs gain in DFT. Band edges are those of the unstrained bulk crystals in HSE06, plus any spin–orbit shift from r²SCAN in VASP, lined up by the atoms' potentials in each slab's middle, and followed to the interface along any field there.", "check_against_measurements": {"summary": "The valence offsets were compared with published measurements on 103 pairs, whatever face was measured, and the conduction offsets on 40, many of them derived from measured gaps. They were 0.91 and 0.93 eV off (root mean square). Half of the valence offsets were within 0.38 eV, but 19 missed by over 1 eV, and the worst by 3.9 eV. Sorted afterwards, those with a face that is said to be made neutral by a partly filled plane, or with a warning of a field, did no better than predicting no change, and those with a gap of over 6 eV were about 1.2 eV off. The work and the dipole are unchecked. About a fifth of the library was added after this comparison: most of its magnets, ordered alloys and semimetals, every crystal of over 24 atoms, and those with Pr, Nd or a noble gas.", "properties": {"valence offset": {"bar": "missed, with a mean error in a change of 0.92 eV, against a bar of 0.35 and 1.76 for predicting no change", "least_change_taken_as_resolved": "0.95 eV"}, "conduction offset": {"bar": "missed, with a mean error in a change of 0.70 eV, against a bar of 0.35 and 1.42 for predicting no change", "least_change_taken_as_resolved": "0.95 eV"}}}, "known_limit": "Our DFT code often warns that a k-mesh, which is shifted off Γ, lacks the crystal's symmetry. For 107 bulk crystals with that warning, the HSE06 gaps were within 0.1 eV of VASP's. Its effect on the slabs is untested.", "warnings": ["Nothing tests how far the two crystals would react in time, or whether this interface could be grown. Other faces, endings or oxygen contents can give very different values."], "caution": "Some of these results are doubtful; see the notes after them.", "substrate": {"formula": "Cu2O", "space_group": "Pn-3m", "lattice_lengths_A": [4.24, 4.24, 4.24], "face": "(110)", "cells_in_the_ending": 1, "outer_planes_before_relaxing": "Cu, Cu₂O₂ at 1.5 Å, Cu₂ at 3.0 Å (the cut goes through a plane of Cu₂, and leaves it partly filled, with Cu)", "on_the_relaxed_bare_face": "each element's outermost atom lies at a depth of 0.0 Å for O and 0.6 Å for Cu", "hse06_gap_eV": 1.95, "r2scan_rvv10_gap_without_spin_orbit_coupling_eV": 0.79, "spin_orbit_coupling_included": true, "bare_ionisation_energy_eV": 5.91, "bare_electron_affinity_eV": 3.96}, "film": {"formula": "RbYS2", "space_group": "R-3m", "lattice_lengths_A": [4.047, 4.047, 22.85], "face": "(10-14)", "cells_in_the_ending": 1, "outer_planes_before_relaxing": "RbYS, S at 0.4 Å, RbYS at 3.1 Å", "on_the_relaxed_bare_face": "each element's outermost atom lies at a depth of 0.0 Å for Rb, 0.0 Å for S and 0.4 Å for Y", "note": "The lattice lengths are the unstrained crystal's, and the bare levels the strained film's.", "hse06_gap_eV": 3.22, "r2scan_rvv10_gap_without_spin_orbit_coupling_eV": 2.65, "spin_orbit_coupling_included": true, "bare_ionisation_energy_eV": 5.3, "bare_electron_affinity_eV": 2.08}, "fit": "2 cells of RbYS₂(10-14) on 3 of Cu₂O(110), with [1-210] along [001], in 76.3 Å² and 200 atoms; the film is strained by +4.8% and +0.7% in the plane and −0.7% along its normal", "values": {"valence_offset_eV": -1.1, "conduction_offset_eV": 0.16, "work_of_separation_J_per_m2": 1.18, "shortest_distance_across_A": 2.1, "interface_dipole_eV": -1.72, "alignment": "straddling (type I), with the lower conduction edge in Cu₂O and the higher valence edge in Cu₂O"}, "standard_errors": {}, "definitions": {"valence_offset_eV": "The film's valence edge less the substrate's.", "conduction_offset_eV": "The film's conduction edge less the substrate's.", "work_of_separation_J_per_m2": "The energy to part the interface into two relaxed slabs, with the film still strained.", "shortest_distance_across_A": "The shortest distance between an atom of the substrate and one of the film.", "interface_dipole_eV": "How far joining raises the film's levels against the substrate's, from where a common vacuum level puts them."}, "search": ["the learned potential PET-MAD, with D3's dispersion, relaxed 32 placings, and has a work of separation of 1.24 J/m² for this one", "Cu₂O ends, before relaxing and in one cell of its face, in Cu, Cu₂O₂ at 1.5 Å, Cu₂ at 3.0 Å (the cut goes through a plane of Cu₂, and leaves it partly filled, with Cu)", "RbYS₂ ends, before relaxing and in one cell of its face, in RbYS, S at 0.4 Å, RbYS at 3.1 Å"], "other_endings": [], "bonding": "shortest distance across 2.10 Å (S–Cu, the film's atom first); contacts within 1.17 times their covalent radii and 0.7 Å of both atoms' shortest: S–Cu 3.9 per nm² at 2.10–2.12 Å, Y–O 1.3 per nm² at 2.35 Å, Rb–O 2.6 per nm² at 2.99–3.09 Å, Rb–Cu 2.6 per nm² at 3.16–3.18 Å, Y–Cu 1.3 per nm² at 3.57 Å", "structure": {"cell_A": [[4.24, 0.0, 0.0], [0.0, 17.988, 0.0], [0.0, 0.0, 56.0]], "symbols": "Cu Cu Cu O O Cu Cu Cu Cu O O Cu Cu Cu Cu O O Cu Cu Cu Cu O O Cu Cu Cu Cu O O Cu Cu Cu Cu O O Cu Cu Cu Cu O O Cu Cu Cu Cu O O Cu Cu Cu Cu O O Cu Cu Cu Cu O O Cu Cu Cu Cu O O Cu Cu Cu Cu O O Cu Cu Cu Cu O O Cu Cu Cu Cu O O Cu Cu Cu Cu O O Cu Cu Cu Cu O O Cu Cu Cu Cu O O Cu Cu Cu Cu O O Cu Cu Cu Cu O O Cu Cu Cu Cu O O Cu Cu Cu Cu O O Cu Cu Cu Cu O O Cu Cu Cu Cu O O Cu Cu Cu Cu O O Cu S Rb Y S S Rb Y S S Rb Y S S Rb Y S S Rb Y S S Rb Y S S Rb Y S S Rb Y S S Rb Y S S Rb Y S S Rb Y S S Rb Y S S Rb Y S S Rb Y S", "substrate_atoms": 144, "positions_from_the_learned_potential_A": [[1.82, 3.0, 6.7], [3.36, 4.6, 7.52], [3.36, 1.41, 7.51], [0.05, 3.0, 7.36], [2.24, 0.0, 7.39], [1.14, 0.0, 8.83], [0.92, 3.0, 9.02], [3.24, 1.52, 10.38], [3.24, 4.49, 10.37], [0.05, 0.01, 10.33], [2.15, 3.0, 10.4], [1.06, 3.0, 11.85], [1.06, 0.0, 11.85], [3.18, 4.5, 13.35], [3.18, 1.5, 13.35], [0.0, 3.0, 13.35], [2.12, 0.0, 13.35], [1.06, 0.0, 14.85], [1.06, 3.0, 14.85], [3.18, 1.5, 16.35], [3.18, 4.5, 16.35], [0.0, 0.0, 16.35], [2.12, 3.0, 16.35], [1.06, 3.0, 17.85], [1.06, 0.0, 17.85], [3.18, 4.5, 19.35], [3.18, 1.5, 19.35], [0.0, 3.0, 19.35], [2.12, 0.0, 19.35], [1.06, 0.0, 20.85], [1.06, 3.0, 20.85], [3.18, 1.5, 22.35], [3.18, 4.5, 22.35], [0.0, 0.0, 22.35], [2.12, 3.0, 22.35], [1.06, 3.0, 23.85], [1.06, 0.0, 23.85], [3.24, 4.51, 25.18], [3.12, 1.51, 25.32], [4.22, 2.96, 25.32], [2.02, 0.04, 25.39], [0.81, 0.02, 26.78], [0.89, 2.96, 26.94], [2.86, 1.52, 28.19], [2.93, 4.4, 27.84], [3.81, 17.93, 28.14], [1.9, 3.03, 28.45], [0.66, 6.61, 29.29], [1.82, 9.0, 6.7], [3.36, 10.59, 7.52], [3.36, 7.41, 7.51], [0.05, 9.0, 7.36], [2.24, 6.0, 7.39], [1.14, 6.0, 8.83], [0.92, 8.99, 9.02], [3.24, 7.51, 10.38], [3.24, 10.48, 10.37], [0.05, 6.0, 10.33], [2.15, 9.0, 10.4], [1.06, 8.99, 11.85], [1.06, 6.0, 11.85], [3.18, 10.49, 13.35], [3.18, 7.49, 13.35], [0.0, 8.99, 13.35], [2.12, 6.0, 13.35], [1.06, 6.0, 14.85], [1.06, 8.99, 14.85], [3.18, 7.49, 16.35], [3.18, 10.49, 16.35], [0.0, 6.0, 16.35], [2.12, 8.99, 16.35], [1.06, 8.99, 17.85], [1.06, 6.0, 17.85], [3.18, 10.49, 19.35], [3.18, 7.49, 19.35], [0.0, 8.99, 19.35], [2.12, 6.0, 19.35], [1.06, 6.0, 20.85], [1.06, 8.99, 20.85], [3.18, 7.49, 22.35], [3.18, 10.49, 22.35], [0.0, 6.0, 22.35], [2.12, 8.99, 22.35], [1.06, 8.99, 23.85], [1.06, 6.0, 23.85], [3.36, 10.44, 25.33], [3.37, 7.54, 25.3], [0.24, 9.0, 25.51], [2.27, 6.08, 25.21], [1.05, 6.0, 26.59], [1.15, 9.05, 27.16], [2.9, 7.47, 28.06], [2.98, 10.57, 28.12], [3.96, 5.94, 27.83], [2.19, 9.04, 28.78], [0.69, 11.45, 29.43], [1.82, 14.99, 6.7], [3.36, 16.59, 7.52], [3.36, 13.4, 7.51], [0.05, 14.99, 7.36], [2.24, 12.0, 7.39], [1.14, 12.0, 8.83], [0.92, 14.99, 9.02], [3.24, 13.51, 10.38], [3.24, 16.48, 10.37], [0.05, 12.0, 10.33], [2.15, 15.0, 10.4], [1.06, 14.99, 11.85], [1.06, 11.99, 11.85], [3.18, 16.49, 13.35], [3.18, 13.49, 13.35], [0.0, 14.99, 13.35], [2.12, 11.99, 13.35], [1.06, 11.99, 14.85], [1.06, 14.99, 14.85], [3.18, 13.49, 16.35], [3.18, 16.49, 16.35], [0.0, 11.99, 16.35], [2.12, 14.99, 16.35], [1.06, 14.99, 17.85], [1.06, 11.99, 17.85], [3.18, 16.49, 19.35], [3.18, 13.49, 19.35], [0.0, 14.99, 19.35], [2.12, 11.99, 19.35], [1.06, 11.99, 20.85], [1.06, 14.99, 20.85], [3.18, 13.49, 22.35], [3.18, 16.49, 22.35], [0.0, 11.99, 22.35], [2.12, 14.99, 22.35], [1.06, 14.99, 23.85], [1.06, 11.99, 23.85], [3.06, 16.52, 25.28], [3.18, 13.47, 25.17], [4.13, 15.04, 25.25], [2.24, 11.89, 25.24], [1.06, 11.98, 26.64], [0.79, 14.96, 26.85], [2.89, 13.57, 27.84], [2.72, 16.41, 28.08], [4.02, 12.1, 27.95], [1.76, 14.89, 28.4], [0.58, 16.99, 29.42], [0.8, 3.93, 49.27], [2.93, 15.68, 49.3], [2.92, 2.25, 48.85], [0.8, 0.35, 48.86], [2.92, 2.12, 46.23], [0.8, 13.81, 46.13], [0.8, 0.24, 46.13], [2.92, 16.41, 45.92], [0.8, 0.3, 43.37], [2.92, 2.95, 43.15], [2.92, 16.44, 43.15], [0.8, 14.59, 42.93], [2.92, 16.44, 40.4], [0.8, 1.1, 40.18], [0.8, 14.59, 40.18], [2.92, 3.75, 39.96], [0.8, 14.6, 37.44], [2.92, 17.24, 37.22], [2.92, 3.75, 37.21], [0.8, 1.9, 37.0], [2.92, 3.81, 34.45], [0.8, 15.38, 34.36], [0.79, 1.99, 34.28], [2.91, 0.11, 34.15], [0.78, 1.86, 31.59], [2.85, 4.29, 31.01], [2.91, 0.11, 31.54], [0.83, 16.26, 31.39], [0.8, 12.92, 49.27], [2.93, 6.69, 49.3], [2.92, 11.24, 48.85], [0.8, 9.34, 48.86], [2.92, 11.12, 46.23], [0.8, 4.82, 46.13], [0.8, 9.23, 46.13], [2.92, 7.42, 45.92], [0.8, 9.29, 43.37], [2.92, 11.94, 43.15], [2.92, 7.44, 43.15], [0.8, 5.59, 42.93], [2.92, 7.45, 40.4], [0.8, 10.1, 40.18], [0.8, 5.6, 40.18], [2.92, 12.74, 39.96], [0.8, 5.6, 37.44], [2.92, 8.25, 37.22], [2.92, 12.75, 37.21], [0.8, 10.9, 37.0], [2.93, 12.76, 34.43], [0.8, 6.42, 34.3], [0.81, 10.92, 34.24], [2.93, 9.12, 33.89], [0.88, 10.88, 31.45], [2.9, 13.73, 31.02], [2.9, 9.01, 31.03], [0.85, 7.23, 31.29]], "relaxed_positions_A": [[1.82, 3.0, 6.7], [3.36, 4.6, 7.52], [3.36, 1.41, 7.51], [0.05, 3.0, 7.36], [2.24, 0.0, 7.39], [1.14, 0.0, 8.83], [0.92, 3.0, 9.02], [3.24, 1.52, 10.38], [3.24, 4.49, 10.37], [0.05, 0.01, 10.33], [2.15, 3.0, 10.4], [1.06, 3.0, 11.85], [1.06, 0.0, 11.85], [3.18, 4.5, 13.35], [3.18, 1.5, 13.35], [0.0, 3.0, 13.35], [2.12, 0.0, 13.35], [1.06, 0.0, 14.85], [1.06, 3.0, 14.85], [3.18, 1.5, 16.35], [3.18, 4.5, 16.35], [0.0, 0.0, 16.35], [2.12, 3.0, 16.35], [1.06, 3.0, 17.85], [1.06, 0.0, 17.85], [3.18, 4.5, 19.35], [3.18, 1.5, 19.35], [0.0, 3.0, 19.35], [2.12, 0.0, 19.35], [1.06, 0.0, 20.85], [1.06, 3.0, 20.85], [3.18, 1.5, 22.35], [3.18, 4.5, 22.35], [0.0, 0.0, 22.35], [2.12, 3.0, 22.35], [1.06, 3.0, 23.85], [1.06, 0.0, 23.85], [3.25, 4.5, 25.2], [3.12, 1.51, 25.34], [4.24, 2.96, 25.34], [2.02, 0.04, 25.4], [0.79, 0.03, 26.79], [0.93, 2.96, 26.94], [2.85, 1.52, 28.24], [2.93, 4.43, 27.88], [3.79, 17.94, 28.16], [1.91, 3.05, 28.48], [0.64, 6.58, 29.29], [1.82, 9.0, 6.7], [3.36, 10.59, 7.52], [3.36, 7.41, 7.51], [0.05, 9.0, 7.36], [2.24, 6.0, 7.39], [1.14, 6.0, 8.83], [0.92, 8.99, 9.02], [3.24, 7.51, 10.38], [3.24, 10.48, 10.37], [0.05, 6.0, 10.33], [2.15, 9.0, 10.4], [1.06, 8.99, 11.85], [1.06, 6.0, 11.85], [3.18, 10.49, 13.35], [3.18, 7.49, 13.35], [0.0, 8.99, 13.35], [2.12, 6.0, 13.35], [1.06, 6.0, 14.85], [1.06, 8.99, 14.85], [3.18, 7.49, 16.35], [3.18, 10.49, 16.35], [0.0, 6.0, 16.35], [2.12, 8.99, 16.35], [1.06, 8.99, 17.85], [1.06, 6.0, 17.85], [3.18, 10.49, 19.35], [3.18, 7.49, 19.35], [0.0, 8.99, 19.35], [2.12, 6.0, 19.35], [1.06, 6.0, 20.85], [1.06, 8.99, 20.85], [3.18, 7.49, 22.35], [3.18, 10.49, 22.35], [0.0, 6.0, 22.35], [2.12, 8.99, 22.35], [1.06, 8.99, 23.85], [1.06, 6.0, 23.85], [3.36, 10.43, 25.33], [3.37, 7.55, 25.31], [0.25, 9.0, 25.53], [2.29, 6.07, 25.2], [1.07, 6.01, 26.58], [1.12, 9.04, 27.19], [2.91, 7.49, 28.07], [2.97, 10.58, 28.13], [3.95, 5.97, 27.81], [2.17, 9.05, 28.79], [0.68, 11.49, 29.44], [1.82, 14.99, 6.7], [3.36, 16.59, 7.52], [3.36, 13.4, 7.51], [0.05, 14.99, 7.36], [2.24, 12.0, 7.39], [1.14, 12.0, 8.83], [0.92, 14.99, 9.02], [3.24, 13.51, 10.38], [3.24, 16.48, 10.37], [0.05, 12.0, 10.33], [2.15, 15.0, 10.4], [1.06, 14.99, 11.85], [1.06, 11.99, 11.85], [3.18, 16.49, 13.35], [3.18, 13.49, 13.35], [0.0, 14.99, 13.35], [2.12, 11.99, 13.35], [1.06, 11.99, 14.85], [1.06, 14.99, 14.85], [3.18, 13.49, 16.35], [3.18, 16.49, 16.35], [0.0, 11.99, 16.35], [2.12, 14.99, 16.35], [1.06, 14.99, 17.85], [1.06, 11.99, 17.85], [3.18, 16.49, 19.35], [3.18, 13.49, 19.35], [0.0, 14.99, 19.35], [2.12, 11.99, 19.35], [1.06, 11.99, 20.85], [1.06, 14.99, 20.85], [3.18, 13.49, 22.35], [3.18, 16.49, 22.35], [0.0, 11.99, 22.35], [2.12, 14.99, 22.35], [1.06, 14.99, 23.85], [1.06, 11.99, 23.85], [3.07, 16.53, 25.29], [3.19, 13.47, 25.18], [4.14, 15.04, 25.26], [2.25, 11.89, 25.23], [1.06, 11.98, 26.62], [0.81, 14.97, 26.86], [2.88, 13.55, 27.88], [2.71, 16.42, 28.11], [4.02, 12.09, 27.93], [1.76, 14.89, 28.41], [0.58, 16.99, 29.42], [0.8, 3.91, 49.27], [2.92, 15.66, 49.3], [2.92, 2.23, 48.86], [0.8, 0.33, 48.87], [2.92, 2.11, 46.24], [0.8, 13.8, 46.13], [0.8, 0.22, 46.13], [2.92, 16.39, 45.93], [0.8, 0.28, 43.37], [2.92, 2.93, 43.15], [2.92, 16.42, 43.15], [0.8, 14.57, 42.94], [2.92, 16.42, 40.41], [0.8, 1.08, 40.19], [0.8, 14.57, 40.19], [2.92, 3.73, 39.97], [0.8, 14.58, 37.44], [2.92, 17.23, 37.22], [2.92, 3.73, 37.22], [0.8, 1.88, 37.0], [2.91, 3.78, 34.48], [0.8, 15.38, 34.35], [0.79, 1.96, 34.29], [2.91, 0.09, 34.16], [0.78, 1.86, 31.59], [2.85, 4.29, 31.03], [2.91, 0.11, 31.52], [0.83, 16.26, 31.4], [0.8, 12.91, 49.27], [2.92, 6.67, 49.3], [2.92, 11.22, 48.86], [0.8, 9.33, 48.87], [2.92, 11.1, 46.24], [0.8, 4.8, 46.13], [0.8, 9.21, 46.13], [2.92, 7.4, 45.93], [0.8, 9.28, 43.37], [2.92, 11.92, 43.15], [2.92, 7.42, 43.15], [0.8, 5.57, 42.94], [2.92, 7.43, 40.41], [0.8, 10.08, 40.19], [0.8, 5.58, 40.19], [2.92, 12.72, 39.97], [0.8, 5.59, 37.44], [2.92, 8.23, 37.22], [2.92, 12.73, 37.22], [0.8, 10.88, 37.0], [2.93, 12.75, 34.45], [0.79, 6.4, 34.29], [0.81, 10.9, 34.24], [2.94, 9.11, 33.89], [0.9, 10.89, 31.44], [2.91, 13.74, 31.05], [2.91, 9.01, 31.02], [0.87, 7.21, 31.28]], "largest_force_eV_per_A": 0.027}, "notes_on_the_results": {"warnings": ["Alone, the slab of Cu₂O has states deep in its gap, as a face that isn't fully reconstructed does. Its bare levels, the dipole and the work may therefore be far from a real surface's, and so may the line-up where the crystals hardly bond.", "In the slab of RbYS₂, the elements' potentials have shifted from the bulk's by amounts that differ by 0.25 eV, and their mean places its edges.", "Alone, the slab of Cu₂O has rearranged, moving an atom of Cu by 2.1 Å. Its bare levels are that slab's, and the work is measured against it."]}, "run_times": ["structure search with the learned potential PET-MAD and D3 (200 atoms): 391 s on 16 vCPUs (AMD EPYC).", "r²SCAN+rVV10 potentials and edges of a bulk crystal in our DFT code, 2 runs (4 to 6 atoms): 6 s each on 16 vCPUs (AMD EPYC, Intel Xeon).", "HSE06 band edges of a bulk crystal in our DFT code, 2 runs (4 to 6 atoms): 7 to 9 s each on 16 vCPUs (AMD EPYC).", "r²SCAN+rVV10 relaxation of a slab in our DFT code, 3 runs (56 to 200 atoms): 85 to 1,276 s each on 16 vCPUs (AMD EPYC, Intel Xeon).", "r²SCAN+rVV10 single point of a slab in our DFT code (200 atoms): 245 s on 60 vCPUs (AMD EPYC).", "r²SCAN+rVV10 single point of a slab in our DFT code, 2 runs (56 to 144 atoms): 37 to 274 s each on 16 vCPUs (AMD EPYC, Intel Xeon)."]}